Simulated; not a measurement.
{"material": "P2₁/c Ba₃As₁₄(001) on Cmce P(010)", "family": "junctions of semiconductors and insulators", "design": {"substrate": "P", "film": "Ba3As14", "fit": 1}, "method": "One abrupt interface between two stoichiometric slabs in vacuum, at 0 K, with the film strained to the substrate. Indices are on the axes of each space group's standard setting. Each crystal was relaxed beforehand in r²SCAN+rVV10 in VASP. The learned potential PET-MAD ranked its faces and endings, and with D3 chose the arrangement, and but for magnetic metals and some other magnets set the film's thinning and inner displacements and each slab's far face, which DFT holds as they are. r²SCAN+rVV10 in our DFT code (PAW, 480 eV, dipole correction) relaxed up to 6 Å on each side of the interface, and the same atoms of each slab alone, for up to three pairs of endings. The values are those of the pair with the highest work of separation less the cost of its two cuts, which is the potential's less what the bare slabs gain in DFT. Band edges are those of the unstrained bulk crystals in HSE06, plus any spin–orbit shift from r²SCAN in VASP, lined up by the atoms' potentials in each slab's middle, and followed to the interface along any field there.", "check_against_measurements": {"summary": "The valence offsets were compared with published measurements on 103 pairs, whatever face was measured, and the conduction offsets on 40, many of them derived from measured gaps. They were 0.91 and 0.93 eV off (root mean square). Half of the valence offsets were within 0.38 eV, but 19 missed by over 1 eV, and the worst by 3.9 eV. Sorted afterwards, those with a face that is said to be made neutral by a partly filled plane, or with a warning of a field, did no better than predicting no change, and those with a gap of over 6 eV were about 1.2 eV off. The work and the dipole are unchecked. About a fifth of the library was added after this comparison: most of its magnets, ordered alloys and semimetals, every crystal of over 24 atoms, and those with Pr, Nd or a noble gas.", "properties": {"valence offset": {"bar": "missed, with a mean error in a change of 0.92 eV, against a bar of 0.35 and 1.76 for predicting no change", "least_change_taken_as_resolved": "0.95 eV"}, "conduction offset": {"bar": "missed, with a mean error in a change of 0.70 eV, against a bar of 0.35 and 1.42 for predicting no change", "least_change_taken_as_resolved": "0.95 eV"}}}, "known_limit": "Our DFT code often warns that a k-mesh, which is shifted off Γ, lacks the crystal's symmetry. For 107 bulk crystals with that warning, the HSE06 gaps were within 0.1 eV of VASP's. Its effect on the slabs is untested.", "warnings": ["Only those faces of Ba₃As₁₄ that have small cells were tried, so it may have one of lower energy.", "Nothing tests how far the two crystals would react in time, or whether this interface could be grown. Other faces, endings or oxygen contents can give very different values."], "caution": "Some of these results are doubtful; see the notes after them.", "substrate": {"formula": "P", "space_group": "Cmce", "lattice_lengths_A": [3.287, 10.659, 4.484], "face": "(010)", "cells_in_the_ending": 1, "outer_planes_before_relaxing": "P₂, P₂ at 2.1 Å", "hse06_gap_eV": 0.39, "r2scan_rvv10_gap_without_spin_orbit_coupling_eV": 0.01, "spin_orbit_coupling_included": false, "bare_ionisation_energy_eV": 4.66, "bare_electron_affinity_eV": 4.27}, "film": {"formula": "Ba3As14", "space_group": "P2_1/c", "lattice_lengths_A": [6.878, 13.681, 12.175], "face": "(001)", "cells_in_the_ending": 1, "outer_planes_before_relaxing": "As₂, As₂ at 0.5 Å, As at 1.5 Å, BaAs at 2.4 Å (the cut goes through a plane of BaAs₃, and leaves it partly filled, with As₂)", "on_the_relaxed_bare_face": "each element's outermost atom lies at a depth of 0.0 Å for As and 2.6 Å for Ba", "note": "The lattice lengths are the unstrained crystal's, and the bare levels the strained film's.", "hse06_gap_eV": 1.76, "r2scan_rvv10_gap_without_spin_orbit_coupling_eV": 1.4, "spin_orbit_coupling_included": true, "bare_ionisation_energy_eV": 6.02, "bare_electron_affinity_eV": 4.26}, "fit": "1 cell of Ba₃As₁₄(001) on 6 of P(010), with [100] along [100], in 88.4 Å² and 205 atoms; the film is strained by −1.7% and −4.4% in the plane and +3.5% along its normal", "values": {"valence_offset_eV": -1.54, "conduction_offset_eV": -0.17, "work_of_separation_J_per_m2": 0.2, "shortest_distance_across_A": 3.37, "interface_dipole_eV": -0.18, "alignment": "staggered (type II), with the lower conduction edge in Ba₃As₁₄ and the higher valence edge in P"}, "standard_errors": {"valence_offset_eV": 0.2, "conduction_offset_eV": 0.2, "interface_dipole_eV": 0.2}, "definitions": {"valence_offset_eV": "The film's valence edge less the substrate's.", "conduction_offset_eV": "The film's conduction edge less the substrate's.", "work_of_separation_J_per_m2": "The energy to part the interface into two relaxed slabs, with the film still strained.", "shortest_distance_across_A": "The shortest distance between an atom of the substrate and one of the film.", "interface_dipole_eV": "How far joining raises the film's levels against the substrate's, from where a common vacuum level puts them.", "standard_errors": "Rough allowances for tied endings, a field in a slab, charge in r²SCAN's bands or a semimetal's gap on the k-mesh. They aren't statistical, and leave out the method's own error."}, "search": ["the learned potential PET-MAD, with D3's dispersion, relaxed 32 placings, and has a work of separation of 0.20 J/m² for this one", "P ends, before relaxing and in one cell of its face, in P₂, P₂ at 2.1 Å", "Ba₃As₁₄ ends, before relaxing and in one cell of its face, in As₂, As₂ at 0.5 Å, As at 1.5 Å, BaAs at 2.4 Å (the cut goes through a plane of BaAs₃, and leaves it partly filled, with As₂)"], "other_endings": [], "bonding": "shortest distance across 3.37 Å (As–P, the film's atom first); contacts within 1.17 times their covalent radii and 0.7 Å of both atoms' shortest: none", "structure": {"cell_A": [[6.574, 0.0, 0.0], [0.0, 13.451, 0.0], [0.0, 0.0, 69.12]], "symbols": "P P P P P P P P P P P P P P P P P P P P P P P P P P P P P P P P P P P P P P P P P P P P P P P P P P P P P P P P P P P P P P P P P P P P P P P P P P P P P P P P P P P P P P P P P P P P P P P P P P P P P P P P P P P P P P P P P P P P P P P P As As As As As Ba As As Ba As As Ba As As As As As As As As As As Ba As As Ba As As Ba As As As As As As As As As As Ba As As Ba As As Ba As As As As As As As As As As Ba As As Ba As As Ba As As As As As As As As As As Ba As As Ba As As Ba As As As As As", "substrate_atoms": 120, "positions_from_the_learned_potential_A": [[1.64, 1.89, 7.19], [6.57, 0.44, 7.18], [1.64, 2.67, 9.28], [6.57, 4.14, 9.28], [0.0, 1.85, 12.5], [1.64, 0.39, 12.5], [0.0, 2.63, 14.61], [1.64, 4.1, 14.61], [1.64, 1.85, 17.83], [0.0, 0.39, 17.83], [1.64, 2.63, 19.94], [0.0, 4.1, 19.94], [0.0, 1.85, 23.15], [1.64, 0.39, 23.15], [0.0, 2.63, 25.27], [1.64, 4.1, 25.27], [1.65, 1.8, 28.39], [6.57, 0.34, 28.41], [1.64, 2.54, 30.49], [6.57, 4.0, 30.57], [1.64, 6.38, 7.19], [6.57, 4.92, 7.18], [1.64, 7.16, 9.28], [6.57, 8.62, 9.28], [0.0, 6.34, 12.5], [1.64, 4.87, 12.5], [0.0, 7.11, 14.61], [1.64, 8.58, 14.61], [1.64, 6.34, 17.83], [0.0, 4.87, 17.83], [1.64, 7.11, 19.94], [0.0, 8.58, 19.94], [0.0, 6.34, 23.15], [1.64, 4.87, 23.15], [0.0, 7.11, 25.27], [1.64, 8.58, 25.27], [1.65, 6.27, 28.52], [0.0, 4.82, 28.49], [1.65, 7.06, 30.62], [0.01, 8.53, 30.61], [1.64, 10.86, 7.19], [6.57, 9.4, 7.18], [1.64, 11.64, 9.28], [6.57, 13.1, 9.28], [0.0, 10.82, 12.5], [1.64, 9.35, 12.5], [0.0, 11.6, 14.61], [1.64, 13.06, 14.61], [1.64, 10.82, 17.83], [0.0, 9.35, 17.83], [1.64, 11.6, 19.94], [0.0, 13.06, 19.94], [0.0, 10.82, 23.15], [1.64, 9.35, 23.15], [0.0, 11.6, 25.27], [1.64, 13.06, 25.27], [1.66, 10.77, 28.48], [0.01, 9.31, 28.51], [1.65, 11.59, 30.56], [0.01, 13.06, 30.52], [4.92, 1.89, 7.19], [3.28, 0.44, 7.18], [4.92, 2.67, 9.28], [3.28, 4.14, 9.28], [3.29, 1.85, 12.5], [4.93, 0.39, 12.5], [3.29, 2.63, 14.61], [4.93, 4.1, 14.61], [4.93, 1.85, 17.83], [3.29, 0.39, 17.83], [4.93, 2.63, 19.94], [3.29, 4.1, 19.94], [3.29, 1.85, 23.15], [4.93, 0.39, 23.15], [3.29, 2.63, 25.27], [4.93, 4.1, 25.27], [4.93, 1.81, 28.43], [3.3, 0.33, 28.41], [4.94, 2.51, 30.55], [3.3, 3.98, 30.59], [4.92, 6.38, 7.19], [3.28, 4.92, 7.18], [4.92, 7.16, 9.28], [3.28, 8.62, 9.28], [3.29, 6.34, 12.5], [4.93, 4.87, 12.5], [3.29, 7.11, 14.61], [4.93, 8.58, 14.61], [4.93, 6.34, 17.83], [3.29, 4.87, 17.83], [4.93, 7.11, 19.94], [3.29, 8.58, 19.94], [3.29, 6.34, 23.15], [4.93, 4.87, 23.15], [3.29, 7.11, 25.27], [4.93, 8.58, 25.27], [4.94, 6.28, 28.51], [3.3, 4.82, 28.52], [4.94, 7.07, 30.61], [3.29, 8.53, 30.6], [4.92, 10.86, 7.19], [3.28, 9.4, 7.18], [4.92, 11.64, 9.28], [3.28, 13.1, 9.28], [3.29, 10.82, 12.5], [4.93, 9.35, 12.5], [3.29, 11.6, 14.61], [4.93, 13.06, 14.61], [4.93, 10.82, 17.83], [3.29, 9.35, 17.83], [4.93, 11.6, 19.94], [3.29, 13.06, 19.94], [3.29, 10.82, 23.15], [4.93, 9.35, 23.15], [3.29, 11.6, 25.27], [4.93, 13.06, 25.27], [4.94, 10.78, 28.52], [3.3, 9.31, 28.51], [4.94, 11.6, 30.6], [3.29, 13.06, 30.53], [2.09, 8.01, 61.65], [0.49, 9.71, 61.94], [3.9, 11.33, 61.3], [1.65, 11.87, 61.66], [3.61, 9.18, 60.21], [6.45, 7.6, 59.25], [0.5, 10.94, 59.68], [2.1, 9.8, 58.37], [4.42, 12.13, 58.11], [6.42, 1.31, 57.75], [1.44, 13.31, 56.74], [2.27, 3.33, 56.54], [5.2, 9.25, 56.67], [3.62, 7.45, 56.66], [0.66, 6.21, 56.22], [4.99, 5.42, 56.2], [5.06, 1.7, 55.78], [0.3, 8.4, 55.19], [0.33, 12.16, 54.8], [4.68, 13.0, 54.74], [1.73, 0.72, 54.34], [0.17, 2.52, 54.29], [3.08, 10.11, 54.18], [3.89, 6.55, 54.29], [5.47, 7.97, 53.25], [1.03, 5.49, 52.9], [3.17, 3.01, 52.55], [4.76, 4.41, 51.49], [5.56, 0.86, 51.63], [1.89, 8.45, 51.51], [0.34, 10.25, 51.45], [3.96, 11.42, 51.05], [1.73, 12.26, 50.97], [1.78, 2.56, 50.59], [3.59, 9.28, 50.0], [3.64, 5.53, 49.6], [1.41, 4.69, 49.53], [5.03, 3.52, 49.12], [3.47, 1.71, 49.08], [6.38, 7.58, 48.95], [0.62, 11.14, 49.08], [2.21, 9.72, 48.04], [4.33, 12.21, 47.69], [6.48, 1.24, 47.34], [1.47, 13.27, 46.29], [2.29, 3.38, 46.42], [5.2, 9.24, 46.3], [3.64, 7.44, 46.25], [0.69, 6.27, 45.84], [5.03, 5.44, 45.78], [5.09, 1.69, 45.38], [0.31, 8.41, 44.79], [0.36, 12.16, 44.38], [4.71, 13.0, 44.32], [1.76, 0.72, 43.92], [0.2, 2.52, 43.87], [3.11, 10.11, 43.76], [3.92, 6.55, 43.87], [5.5, 7.97, 42.83], [1.06, 5.49, 42.48], [3.2, 3.01, 42.13], [4.79, 4.41, 41.07], [5.59, 0.86, 41.21], [1.92, 8.45, 41.09], [0.37, 10.25, 41.03], [3.99, 11.42, 40.64], [1.74, 12.23, 40.4], [1.79, 2.56, 40.2], [3.64, 9.24, 39.62], [3.67, 5.54, 39.16], [1.42, 4.74, 39.16], [5.04, 3.5, 38.71], [3.47, 1.69, 38.72], [6.4, 7.6, 38.85], [0.67, 11.0, 38.54], [2.3, 9.54, 37.61], [4.26, 12.23, 37.26], [6.5, 1.17, 37.06], [1.55, 13.4, 35.84], [2.21, 3.31, 36.18], [5.05, 1.73, 35.14], [0.46, 12.43, 33.85], [4.75, 13.01, 34.07], [1.68, 1.1, 33.56], [0.07, 2.84, 33.72]], "relaxed_positions_A": [[1.64, 1.89, 7.19], [6.57, 0.44, 7.18], [1.64, 2.67, 9.28], [6.57, 4.14, 9.28], [0.0, 1.85, 12.5], [1.64, 0.39, 12.5], [0.0, 2.63, 14.61], [1.64, 4.1, 14.61], [1.64, 1.85, 17.83], [0.0, 0.39, 17.83], [1.64, 2.63, 19.94], [0.0, 4.1, 19.94], [0.0, 1.85, 23.15], [1.64, 0.39, 23.15], [0.0, 2.63, 25.27], [1.64, 4.1, 25.27], [1.64, 1.82, 28.41], [6.56, 0.36, 28.42], [1.64, 2.55, 30.54], [6.57, 4.02, 30.6], [1.64, 6.38, 7.19], [6.57, 4.92, 7.18], [1.64, 7.16, 9.28], [6.57, 8.62, 9.28], [0.0, 6.34, 12.5], [1.64, 4.87, 12.5], [0.0, 7.11, 14.61], [1.64, 8.58, 14.61], [1.64, 6.34, 17.83], [0.0, 4.87, 17.83], [1.64, 7.11, 19.94], [0.0, 8.58, 19.94], [0.0, 6.34, 23.15], [1.64, 4.87, 23.15], [0.0, 7.11, 25.27], [1.64, 8.58, 25.27], [1.65, 6.3, 28.53], [-0.0, 4.83, 28.5], [1.64, 7.07, 30.65], [-0.0, 8.55, 30.65], [1.64, 10.86, 7.19], [6.57, 9.4, 7.18], [1.64, 11.64, 9.28], [6.57, 13.1, 9.28], [0.0, 10.82, 12.5], [1.64, 9.35, 12.5], [0.0, 11.6, 14.61], [1.64, 13.06, 14.61], [1.64, 10.82, 17.83], [0.0, 9.35, 17.83], [1.64, 11.6, 19.94], [0.0, 13.06, 19.94], [0.0, 10.82, 23.15], [1.64, 9.35, 23.15], [0.0, 11.6, 25.27], [1.64, 13.06, 25.27], [1.65, 10.78, 28.5], [0.0, 9.32, 28.53], [1.65, 11.6, 30.59], [0.0, 13.08, 30.55], [4.92, 1.89, 7.19], [3.28, 0.44, 7.18], [4.92, 2.67, 9.28], [3.28, 4.14, 9.28], [3.29, 1.85, 12.5], [4.93, 0.39, 12.5], [3.29, 2.63, 14.61], [4.93, 4.1, 14.61], [4.93, 1.85, 17.83], [3.29, 0.39, 17.83], [4.93, 2.63, 19.94], [3.29, 4.1, 19.94], [3.29, 1.85, 23.15], [4.93, 0.39, 23.15], [3.29, 2.63, 25.27], [4.93, 4.1, 25.27], [4.92, 1.83, 28.43], [3.29, 0.34, 28.43], [4.93, 2.53, 30.58], [3.29, 4.01, 30.61], [4.92, 6.38, 7.19], [3.28, 4.92, 7.18], [4.92, 7.16, 9.28], [3.28, 8.62, 9.28], [3.29, 6.34, 12.5], [4.93, 4.87, 12.5], [3.29, 7.11, 14.61], [4.93, 8.58, 14.61], [4.93, 6.34, 17.83], [3.29, 4.87, 17.83], [4.93, 7.11, 19.94], [3.29, 8.58, 19.94], [3.29, 6.34, 23.15], [4.93, 4.87, 23.15], [3.29, 7.11, 25.27], [4.93, 8.58, 25.27], [4.94, 6.31, 28.53], [3.3, 4.84, 28.52], [4.93, 7.07, 30.65], [3.29, 8.54, 30.64], [4.92, 10.86, 7.19], [3.28, 9.4, 7.18], [4.92, 11.64, 9.28], [3.28, 13.1, 9.28], [3.29, 10.82, 12.5], [4.93, 9.35, 12.5], [3.29, 11.6, 14.61], [4.93, 13.06, 14.61], [4.93, 10.82, 17.83], [3.29, 9.35, 17.83], [4.93, 11.6, 19.94], [3.29, 13.06, 19.94], [3.29, 10.82, 23.15], [4.93, 9.35, 23.15], [3.29, 11.6, 25.27], [4.93, 13.06, 25.27], [4.93, 10.79, 28.51], [3.3, 9.31, 28.52], [4.93, 11.61, 30.61], [3.28, 13.08, 30.57], [2.11, 8.0, 61.66], [0.51, 9.7, 61.94], [3.92, 11.32, 61.3], [1.67, 11.86, 61.66], [3.63, 9.17, 60.21], [6.47, 7.59, 59.25], [0.52, 10.93, 59.68], [2.12, 9.79, 58.37], [4.44, 12.12, 58.12], [6.44, 1.3, 57.76], [1.46, 13.3, 56.75], [2.29, 3.32, 56.54], [5.22, 9.24, 56.67], [3.64, 7.44, 56.66], [0.68, 6.2, 56.23], [5.01, 5.41, 56.21], [5.08, 1.69, 55.78], [0.32, 8.39, 55.19], [0.35, 12.15, 54.8], [4.7, 12.99, 54.74], [1.75, 0.71, 54.34], [0.19, 2.51, 54.29], [3.1, 10.1, 54.18], [3.91, 6.54, 54.3], [5.49, 7.96, 53.25], [1.05, 5.48, 52.9], [3.19, 3.0, 52.55], [4.78, 4.4, 51.5], [5.58, 0.85, 51.63], [1.91, 8.44, 51.51], [0.36, 10.24, 51.45], [3.98, 11.41, 51.06], [1.75, 12.25, 50.97], [1.8, 2.55, 50.59], [3.61, 9.27, 50.0], [3.66, 5.52, 49.6], [1.43, 4.68, 49.54], [5.05, 3.51, 49.12], [3.49, 1.7, 49.09], [6.4, 7.57, 48.95], [0.64, 11.13, 49.08], [2.23, 9.71, 48.04], [4.35, 12.2, 47.69], [6.5, 1.23, 47.34], [1.49, 13.26, 46.29], [2.31, 3.37, 46.42], [5.22, 9.23, 46.3], [3.66, 7.43, 46.25], [0.71, 6.26, 45.84], [5.05, 5.42, 45.78], [5.11, 1.68, 45.38], [0.33, 8.4, 44.79], [0.38, 12.15, 44.38], [4.73, 12.99, 44.32], [1.78, 0.71, 43.93], [0.22, 2.51, 43.87], [3.13, 10.1, 43.76], [3.94, 6.54, 43.88], [5.52, 7.96, 42.83], [1.08, 5.48, 42.48], [3.22, 3.0, 42.13], [4.81, 4.4, 41.08], [5.61, 0.85, 41.21], [1.95, 8.44, 41.09], [0.39, 10.24, 41.03], [4.01, 11.41, 40.64], [1.77, 12.22, 40.42], [1.82, 2.56, 40.18], [3.67, 9.23, 39.65], [3.69, 5.54, 39.19], [1.44, 4.76, 39.18], [5.06, 3.49, 38.72], [3.5, 1.67, 38.72], [6.43, 7.62, 38.81], [0.74, 11.02, 38.53], [2.37, 9.53, 37.63], [4.35, 12.22, 37.15], [6.47, 1.2, 37.14], [1.49, 13.34, 35.94], [2.21, 3.28, 36.15], [5.03, 1.76, 35.19], [0.36, 12.36, 33.97], [4.7, 13.1, 34.04], [1.63, 1.02, 33.61], [0.06, 2.79, 33.74]], "largest_force_eV_per_A": 0.077}, "notes_on_the_results": {"warnings": ["r²SCAN all but closes P's gap, so its edges are less sure.", "Alone, the slab of Ba₃As₁₄ has states deep in its gap, as a face that isn't fully reconstructed does. Its bare levels, the dipole and the work may therefore be far from a real surface's, and so may the line-up where the crystals hardly bond.", "In r²SCAN's narrower gaps the two crystals' bands overlap, so charge that passes between them may make the offsets too small."]}, "run_times": ["structure search with the learned potential PET-MAD and D3 (205 atoms): 505 s on 16 vCPUs (AMD EPYC).", "r²SCAN+rVV10 potentials and edges of a bulk crystal in our DFT code, 2 runs (4 to 34 atoms): 6 to 16 s each on 16 vCPUs (AMD EPYC).", "HSE06 band edges of a bulk crystal in our DFT code (4 atoms): 7 s on 16 vCPUs (AMD EPYC).", "HSE06 band edges of a bulk crystal in our DFT code (34 atoms): 66 s on 60 vCPUs (Intel Xeon).", "r²SCAN+rVV10 relaxation of a slab in our DFT code, 3 runs (85 to 205 atoms): 177 to 1,063 s each on 16 vCPUs (Intel Xeon).", "r²SCAN+rVV10 single point of a slab in our DFT code, 3 runs (85 to 205 atoms): 120 to 311 s each on 16 vCPUs (Intel Xeon)."]}